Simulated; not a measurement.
{"formula": "Ba3CaIrO6", "space_group": "R-3c", "property": "a calculation that gave no result", "of": {"calculation": "magnetocrystalline anisotropy", "settings": {"functional": "r2SCAN", "self-consistent": false}}, "method": {"name": "magnetocrystalline anisotropy, for the crystal as relaxed in r²SCAN", "program": "dft"}, "notes": ["The remaining notes are on the crystal's structure and ground state.", "The magnetic orders were compared without spin–orbit coupling, which is strong on Ir, and can change which is lowest.", "r²SCAN can choose the wrong magnetic order, or give one to a crystal that really has none."], "caution": "The crystal's structure or ground state is in some doubt; see the notes after the results.", "structure": {"cell": {"a": 10.253, "c": 11.741}, "sites": [["Ba", "18e", 0.3623, 0, 0.25], ["Ca", "6a", 0, 0, 0.25], ["Ir", "6b", 0, 0, 0], ["O", "36f", 0.0183, 0.168, 0.3939]], "relaxed_in": "r²SCAN", "starting_structure": "a guess, made by putting other elements into another crystal's structure, and relaxing or resizing it with learned potentials"}, "ground_state": {"method": "r²SCAN", "program": "dft", "energy_above_hull_meV_per_atom": 0, "magnetic_order": "ferromagnetic", "kind_of_order_is_decided_in_this_method": false}, "notes_on_the_results": {"notes": ["The anisotropy is not settled, since second variation couldn't be solved, and self-consistent runs alone aren't made for an order of so low a symmetry. The finest k-mesh has 45 points, with a smearing of 0.05 eV.", "The remaining notes are on the crystal's structure and ground state.", "The magnetic order is undecided, since the lowest states are too close to rank with confidence.", "A distortion to a lower symmetry strains the crystal by up to 0.7% and shifts atoms by up to 0.04 Å, which is averaged out in the structure that is given.", "Without a U, the gap in r²SCAN of a compound with moments on an open d shell can be several times too narrow."]}, "run_times": {"this_calculation": ["r²SCAN single point with force-theorem magnetic anisotropy, stopped by an error (22 atoms, 45 k-points, spin-polarised): 44 s on 16 vCPUs (AMD EPYC).", "r²SCAN single point (22 atoms, 45 k-points, spin-polarised): 22 s on 16 vCPUs (AMD EPYC).", "pymatgen, Ewald sums of magnetic dipoles: 1 s on 4 vCPUs (Intel Xeon).", "Together these used 18 vCPU-minutes."]}}